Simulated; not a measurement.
{"property": "local vibrational modes of a defect", "host": "3C-SiC", "formula": "SiC", "defect": "B on a site of C paired with a vacancy of C", "symbol": "B_C–v_C", "charge": "+1", "space_group_of_the_host": "F-43m", "series": ["Local modes of B on a site of C paired with another defect, in 3C-SiC", "Local modes of B_C–v_C in 3C-SiC, by charge", "Local modes of B_C–v_C(+1) across hosts"], "method": "Every value is calculated by DFT, and not measured, in the plane-wave PAW program VASP 6.6.1, and is in the meta-GGA r²SCAN unless it's under another method's name. The cell has 90 sites, on the lattice of r²SCAN in our DFT code, with one mean-value k-point, a cutoff of 500 eV and the PAW files B_GW, C_GW_new and Si. Its charge has a uniform background, and its forces no correction for that. Each run began with a rough one in PBEsol, from neutral atoms, whose mismatch in charge can set off a BRMIX warning there. The form and spin that it starts from were the lowest at this charge in HSE06, in a search of many sites, shapes and spins in our DFT code, on an earlier build, in which this charge is stable for some Fermi levels. That leaves out states whose carrier spreads into the host's bands. Such a search misses a lower form in about 4% of cases. r²SCAN relaxed that start, and moved the light atom (B#1) by ±0.02 Å along three axes. The other force constants began as the perfect supercell's in r²SCAN, with guessed springs for new bonds. Those that a local mode needs were then calculated, by further moves along it, until at least 95% of it lay along calculated moves. That analysis is by our own code. To compare methods, the screened hybrid HSE06 and the GGAs PBEsol and RPBE were each set to relax the defect in that cell, and to move one light atom there along its stiffest axis. All keep that one lattice. Each method's own would change its values. There is no dispersion term, spin–orbit coupling, temperature or zero-point expansion of the lattice.", "lab_check": "For modes of heavier atoms, r²SCAN passed a check against 45 measured lines in semiconductors, with none in an oxide. It found no mode for one. Its harmonic values of the rest were 2.0% off on average and 9% at worst, and its changes between defects in one host were 8% off, with the right sign in 269 of the 270 that were over 3%. HSE06 was about 2% off, and PBEsol and RPBE 3 to 4% too low. Over both H and heavier atoms, 45 isotope shifts were 4.6% off. Most of the measured lines were read in abstracts, reviews and tables, and no mode in a gap of the host's bands was among them.", "known_error": "In 95 defects in oxides, nitrides and other crystals with wide gaps, a cell of about twice this size changed local modes by 0.5% on average and 2.6% at most, but for one that relaxed otherwise. A 2×2×2 k-mesh changed those of about 120 defects by 0.2% on average and 3% at most. Harder PAW files at 950 eV changed 115 defects' modes by 0.5% on average and 7% at most. Moving every atom changed three defects' by at most 0.2%. A mode near a band's edge can count as local in one cell and not in another, and one can be missed if it's weakly localised, above all in a gap, or if it lies mostly on a displaced neighbour. Under 1,000 cm⁻¹ HSE06's values, which come from its forces, are now and then rough. ", "definitions": "A local mode here lies outside the perfect crystal's phonon bands (over 1% above their top, or in a gap and 2.5% clear of them), and has at least 30% of its kinetic energy on the light atoms and their neighbours. The defect's other atoms may have modes of their own, which are given apart, and only where they were calculated and lie over 2% above the bands. The point group is that of the atoms within about 3 Å of the defect, to 0.05 Å. Modes that it makes degenerate are given as one, at their mean, since the cell's shape and its k-points can split them, and can lower the point group too. Wavenumbers are harmonic unless they're called anharmonic, and are for each element's commonest isotope. Whether a mode shows in infrared absorption or Raman scattering isn't calculated. A light atom's force constants and own wavenumbers are with every other atom held, along its three principal axes, and aren't lines of a spectrum. Its quartiles are those of the wavenumbers among which its kinetic energy along that axis is shared once all atoms move. Inside the host's bands these are rough, since they rest mostly on the perfect crystal's force constants, and are no sharp lines. A small v is a vacancy.", "structure_in_r²SCAN": {"shape": "One B lies on a 4-fold site of C, with 4 Si at 1.87 to 1.95 Å. A 4-fold site of C is empty, 3.05 Å from the B.", "point_group": "Cs", "atoms_Å": {"B#1": "0.000 0.000 0.000", "Si#2": "-0.983 1.253 0.985", "Si#3": "1.149 -1.071 1.090", "Si#4": "-1.091 -1.072 -1.147", "Si#5": "1.116 1.152 -1.114"}, "largest_force_left_eV/Å": 0.006}, "electrons_in_r²SCAN": {"net_spin_μB": 0, "least_gap_within_one_spin_at_the_k_point_eV": 2.19, "energies_of_other_net_spins_above_it_unrelaxed_eV": {"2 μB": 2.18}}, "top_of_the_host's_phonon_bands_in_r²SCAN": "965 cm⁻¹, from the force constants of a perfect cell of 216 sites. Those lack the long-range field of the longest longitudinal optical waves, which may lie higher, or in a gap. Without that field a gap among the optical bands can also close, and a mode in it then isn't listed.", "local_modes": "In r²SCAN none was found about B#1, whose motion is shared among the host's own modes, or only weakly localised.", "light_atoms_in_r²SCAN": [{"atom": "B#1", "neighbours_Å": {"Si#2": 1.873, "Si#3": 1.911, "Si#4": 1.912, "Si#5": 1.953}, "principal_axes": [{"axis": "0.28 -0.91 -0.29", "force_constant_eV/Å²": 29.1, "own_wavenumber_cm⁻¹": 847, "quartiles_cm⁻¹": [830, 950, 950]}, {"axis": "0.72 0.00 0.70", "force_constant_eV/Å²": 27.3, "own_wavenumber_cm⁻¹": 820, "quartiles_cm⁻¹": [820, 900, 920]}, {"axis": "-0.64 -0.41 0.65", "force_constant_eV/Å²": 20.4, "own_wavenumber_cm⁻¹": 711, "quartiles_cm⁻¹": [740, 750, 780]}]}], "own_wavenumber_of_B#1_along_its_stiffest_axis": {"by_method_cm⁻¹": {"r²SCAN": 847, "HSE06": 852, "PBEsol": 826, "RPBE": 833}, "methods'_range_as_%_of_their_mean": 3.1}, "bonds_by_method_Å": {"mean from B#1 to Si#2, Si#3 and Si#4": {"r²SCAN": 1.899, "HSE06": 1.9, "PBEsol": 1.903, "RPBE": 1.901}}, "host_crystal": {"primitive_cell_Å": ["2.1783 -2.1783 0.0000", "-2.1783 0.0000 -2.1783", "2.1783 2.1783 0.0000"], "supercell_matrices": {"90 sites": [[1, 2, 4], [-1, 3, 1], [-4, -3, -2]]}}, "run_times": ["r²SCAN relaxation, force constants and local modes, in VASP, in the small cell (89 atoms): 1,136 s on 16 vCPUs (AMD EPYC).", "HSE06 relaxation and displacements, in VASP, in the small cell (89 atoms): 700 s on 16 vCPUs (Intel Xeon).", "PBEsol relaxation and displacements, in VASP, in the small cell (89 atoms): 96 s on 16 vCPUs (AMD EPYC).", "RPBE relaxation and displacements, in VASP, in the small cell (89 atoms): 135 s on 16 vCPUs (AMD EPYC).", "r²SCAN single point at another spin, in VASP, in the small cell (89 atoms): 84 s on 16 vCPUs (Intel Xeon)."]}